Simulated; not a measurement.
{"series": "Sn clusters on TiN(111), with a full layer of O in the places of the next N", "what_changes": "the number of atoms", "about": "These values are gathered from the members' own records, and the series may have further members that aren't given here. A pair of members is compared in the methods that have both. The methods disagree on it if two put it in opposite orders, each by more than any stated margin, and it's otherwise too close to tell if one is within that margin. Signs are counted likewise. A percentage is null where the mean size is within the margin. Agreement between methods doesn't show that they're right.", "quantities": [{"quantity": "heaped less flat, for the whole cluster (positive if flat is lower), in eV", "methods_and_checks": ["Slab DFT in our DFT code, on the lowest flat and heaped clusters that a search with learned potentials and DFT found. Each semilocal method relaxed those, and any hybrid's or VASP's values are single points. A positive binding is a gain. One that breaks or much stretches a bond of the slab counts as reacted, and is used only where no other was found, or where most clusters react. A cluster is heaped if an atom sits on top of others, or stands over 1.2 Å above one and clearly further from the slab, so an upright one counts. Any other is called flat, and can be tilted, puckered or even three-dimensional. Either may be a saddle. This method missed our own marks against measurements. In r²SCAN+rVV10, dimers' binding on metals had a median error of 47% (0.09 eV; always guessing the measured median gives 34%), too strong in 6 of 14, with the right sign in 10 of 11 changes over 0.1 eV. Lone atoms' binding, nearly all on metals, had a median error of 26% (0.53 eV; always guessing the measured median gives 15%), too strong in 21 of 26, with the right sign in 48 of 62 changes over 0.1 eV. Whether the flat cluster of six is the lower gave the observed wetting in 50 of 59 pairs, and wrongly said 'wets' in 9 and 'does not wet' in 0, while guessing that metals alone are wetted gets 50. No nitride, silica or passivated face was among these. The search can miss a form's lowest cluster, and the slab, its mesh or a sheet's cell can be too small. A search of twice the effort from another seed, on 25 random pairs whose surface mostly stays intact, ended over 0.1 eV lower for 8 of 129 structures and as much higher for 1 (by at most 1.2 eV, or 11% of that one's binding against free atoms). It found 6 forms that the first hadn't, and missed 3. With a denser mesh (and a metal one layer thicker) or a wider sheet, the binding per atom of 12 clusters of four against free atoms moved by at most 0.09 eV (2%). Heaped less flat moved by at most 0.11 eV (10% of its mean size), but for one case whose new search missed the lowest heap, by 2.0 eV."], "members": [{"member": "2 atoms", "note": "Its own record lists doubts.", "r²SCAN+rVV10": 1.33, "PBEsol": 1.55}, {"member": "3 atoms", "note": "Its own record lists doubts.", "r²SCAN+rVV10": 1.07, "RPBE": 0.64, "PBEsol": 0.96}, {"member": "4 atoms", "note": "Its own record lists doubts.", "r²SCAN+rVV10": 1.29, "RPBE": 0.82, "PBEsol": 1.07}], "agreement": {"margin": 0.05, "all methods": {"on_each_member's_sign": {"agree": 3, "disagree": 0}, "on_each_pair's_order": {"agree": 2, "disagree": 0, "too_close_to_tell": 1}}, "PBEsol against r²SCAN+rVV10": {"on_each_member's_sign": {"agree": 3, "disagree": 0}, "on_each_pair's_order": {"agree": 2, "disagree": 0, "too_close_to_tell": 1}, "mean_difference": -0.0367, "mean_absolute_difference_as_percent_of_the_mean_size": 14.9, "mean_absolute_difference_in_changes_between_members_as_percent_of_their_mean_size": 169.2}, "RPBE against r²SCAN+rVV10": {"on_each_member's_sign": {"agree": 2, "disagree": 0}, "on_each_pair's_order": {"agree": 1, "disagree": 0}, "mean_difference": -0.45, "mean_absolute_difference_as_percent_of_the_mean_size": 38.1, "mean_absolute_difference_in_changes_between_members_as_percent_of_their_mean_size": 18.2}}}, {"quantity": "binding of the last atom, against a lone adatom, in eV", "methods_and_checks": ["Slab DFT in our DFT code, on the lowest flat and heaped clusters that a search with learned potentials and DFT found. Each semilocal method relaxed those, and any hybrid's or VASP's values are single points. A positive binding is a gain. One that breaks or much stretches a bond of the slab counts as reacted, and is used only where no other was found, or where most clusters react. A cluster is heaped if an atom sits on top of others, or stands over 1.2 Å above one and clearly further from the slab, so an upright one counts. Any other is called flat, and can be tilted, puckered or even three-dimensional. Either may be a saddle. This method missed our own marks against measurements. In r²SCAN+rVV10, dimers' binding on metals had a median error of 47% (0.09 eV; always guessing the measured median gives 34%), too strong in 6 of 14, with the right sign in 10 of 11 changes over 0.1 eV. Lone atoms' binding, nearly all on metals, had a median error of 26% (0.53 eV; always guessing the measured median gives 15%), too strong in 21 of 26, with the right sign in 48 of 62 changes over 0.1 eV. Whether the flat cluster of six is the lower gave the observed wetting in 50 of 59 pairs, and wrongly said 'wets' in 9 and 'does not wet' in 0, while guessing that metals alone are wetted gets 50. No nitride, silica or passivated face was among these. The search can miss a form's lowest cluster, and the slab, its mesh or a sheet's cell can be too small. A search of twice the effort from another seed, on 25 random pairs whose surface mostly stays intact, ended over 0.1 eV lower for 8 of 129 structures and as much higher for 1 (by at most 1.2 eV, or 11% of that one's binding against free atoms). It found 6 forms that the first hadn't, and missed 3. With a denser mesh (and a metal one layer thicker) or a wider sheet, the binding per atom of 12 clusters of four against free atoms moved by at most 0.09 eV (2%). Heaped less flat moved by at most 0.11 eV (10% of its mean size), but for one case whose new search missed the lowest heap, by 2.0 eV."], "members": [{"member": "2 atoms", "note": "Its own record lists doubts.", "r²SCAN+rVV10": -0.76, "PBEsol": -0.73}, {"member": "3 atoms", "note": "Its own record lists doubts.", "r²SCAN+rVV10": -0.07, "PBEsol": -0.33}, {"member": "4 atoms", "note": "Its own record lists doubts.", "r²SCAN+rVV10": 0.74, "RPBE": 0.7, "PBEsol": 0.46}], "agreement": {"margin": 0.05, "all methods": {"on_each_member's_sign": {"agree": 3, "disagree": 0}, "on_each_pair's_order": {"agree": 3, "disagree": 0}}, "PBEsol against r²SCAN+rVV10": {"on_each_member's_sign": {"agree": 3, "disagree": 0}, "on_each_pair's_order": {"agree": 3, "disagree": 0}, "mean_difference": -0.17, "mean_absolute_difference_as_percent_of_the_mean_size": 36.3, "mean_absolute_difference_in_changes_between_members_as_percent_of_their_mean_size": 20.7}}}]}